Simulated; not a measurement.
{"formula": "Y4CuSn8", "space_group": "Pmm2", "property": "plasma frequency and Fermi velocity", "method": {"name": "r²SCAN", "program": "The DFT code and BoltzTraP2 26.3.1", "known_error": "In our tests on 28 metals, its plasma frequencies missed the measured ones by 13% in the median and were mostly too high, most of all in the magnets Fe and FeSn, at 1.7 and 2.6 times the measured."}, "notes": ["BoltzTraP2 interpolated the bands from 2048 irreducible k-points. The sums over the Fermi surface are at 300 K, without spin–orbit coupling. The plasma frequency is Drude's, unscreened. All electrons are taken to have one mean free path λ, which isn't calculated. Correlations that make electrons heavier are left out."], "values": {"plasma_frequency_eV": 4.0, "rms_fermi_velocity_1e5_m_per_s": 6.62, "resistivity_times_mean_free_path_1e-16_ohm_m2": 22.0, "lowest_plasma_frequency_eV": 2.1, "highest_plasma_frequency_eV": 4.97, "resistivity_times_mean_free_path_along_best_axis_1e-16_ohm_m2": 14.5, "resistivity_times_mean_free_path_along_worst_axis_1e-16_ohm_m2": 62.7}, "structure": {"cell": {"a": 4.326, "b": 4.385, "c": 17.347}, "sites": [["Y", "1a", 0, 0, 0], ["Y", "1b", 0, 0.5, 0.4866], ["Y", "1c", 0.5, 0, 0.1993], ["Y", "1d", 0.5, 0.5, 0.7007], ["Cu", "1a", 0, 0, 0.773], ["Sn", "1a", 0, 0, 0.3454], ["Sn", "1a", 0, 0, 0.6306], ["Sn", "1b", 0, 0.5, 0.1608], ["Sn", "1b", 0, 0.5, 0.8569], ["Sn", "1c", 0.5, 0, 0.5201], ["Sn", "1c", 0.5, 0, 0.859], ["Sn", "1d", 0.5, 0.5, 0.0466], ["Sn", "1d", 0.5, 0.5, 0.3394]], "relaxed_in": "r²SCAN", "starting_structure": "a guess, made by putting other elements into another crystal's structure, and relaxing or resizing it with learned potentials"}, "ground_state": {"method": "r²SCAN", "program": "dft", "energy_above_hull_meV_per_atom": 24, "magnetic_order": "none"}, "notes_on_the_results": {"notes": ["The plasma frequency is 4.97 eV along a, 4.34 along b and 2.10 along c, with a root mean square of 4.00. On their own k-mesh, these sums have 0.35 states per eV and atom at the Fermi level.", "The resistivity times λ is 14.5 × 10⁻¹⁶ Ω m² along a, 19.5 along b and 62.7 along c, with a harmonic mean of 22.0."]}, "run_times": {"this_property": ["r²SCAN single point with band energies, 10 runs (13 atoms, 160 k-points): from 20 s (bands at 56 k-points) to 1.7 min (bands at 1,024 k-points) on 16 vCPUs (AMD EPYC), summing to 9.6 min.", "BoltzTraP2, band interpolation and Boltzmann transport, 5 runs (13 atoms, 6 bands): from 4 s (56 irreducible k-points) to 25 s (2,048 irreducible k-points) on 4 vCPUs (AMD EPYC), summing to 44 s.", "Together these used 2.6 vCPU-hours."]}}